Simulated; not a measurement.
{"material": "PdAl2", "structure_type": "space group Fm-3m", "space_group": "Fm-3m (225)", "method": "Plane-wave PAW DFT, on a perfect, fully ordered crystal. r²SCAN, PBEsol and RPBE each relaxed it at 0 K within its space group, and searched its primitive cell for a lower electronic or magnetic state. Each keeps its own lattice. The main method is r²SCAN, whose lattice and moments any further method takes, with no such search. Spin–orbit coupling is left out unless it's named. The values are thermal means at 295 K over the interpolated bands' Fermi surface, of both spins. ρλ is the resistivity times the mean free path if every state has the same path, and at equal specularity and reflection a lower one usually means that walls and grain boundaries cost less. Its mean is that of the mean conductivity. The ballistic conductance is per area of the named plane. Sheets are counted in the double-zone scheme where the space group sticks bands together. A separate HSE06 run did search for a lower state, and the doubts give its result. These values have no lab check of their own.", "conventional_cell_by_method": {"r²SCAN": {"a_A": 5.9031}, "PBEsol": {"a_A": 5.8875}, "RPBE": {"a_A": 5.9841}}, "primitive_cell_in_r²SCAN": {"vectors_A": [[0.0, 2.9515, 2.9515], [2.9515, 0.0, 2.9515], [2.9515, 2.9515, 0.0]], "fractional_sites": [["Pd", 0.0, 0.0, 0.0], ["Al", 0.25, 0.25, 0.25], ["Al", 0.75, 0.75, 0.75]]}, "by_method": {"r²SCAN": {"rho_lambda_1e-16_ohm_m2": 7.86, "ballistic_conductance_1e15_S_m2": {"(001)": 0.963, "(110)": 0.924, "(111)": 0.974, "mean over all planes": 0.954}, "area_of_both_spins_per_A2": 38.9, "mean_speed_1e5_m_s": 11.7, "states_per_eV_and_atom": 0.367}, "PBEsol": {"rho_lambda_1e-16_ohm_m2": 7.81, "ballistic_conductance_1e15_S_m2": {"(001)": 0.969, "(110)": 0.928, "(111)": 0.981, "mean over all planes": 0.96}, "area_of_both_spins_per_A2": 39.1, "mean_speed_1e5_m_s": 11.2, "states_per_eV_and_atom": 0.384}, "RPBE": {"rho_lambda_1e-16_ohm_m2": 8.04, "ballistic_conductance_1e15_S_m2": {"(001)": 0.943, "(110)": 0.901, "(111)": 0.953, "mean over all planes": 0.932}, "area_of_both_spins_per_A2": 38.0, "mean_speed_1e5_m_s": 11.1, "states_per_eV_and_atom": 0.397}, "r²SCAN with spin–orbit coupling": {"rho_lambda_1e-16_ohm_m2": 7.91, "ballistic_conductance_1e15_S_m2": {"(001)": 0.953, "(110)": 0.919, "(111)": 0.971, "mean over all planes": 0.948}, "area_of_both_spins_per_A2": 38.7, "mean_speed_1e5_m_s": 11.6, "states_per_eV_and_atom": 0.368}, "LAK": {"rho_lambda_1e-16_ohm_m2": 7.85, "ballistic_conductance_1e15_S_m2": {"(001)": 0.965, "(110)": 0.925, "(111)": 0.976, "mean over all planes": 0.956}, "area_of_both_spins_per_A2": 39.0, "mean_speed_1e5_m_s": 11.8, "states_per_eV_and_atom": 0.364}, "TASK": {"rho_lambda_1e-16_ohm_m2": 7.92, "ballistic_conductance_1e15_S_m2": {"(001)": 0.953, "(110)": 0.921, "(111)": 0.967, "mean over all planes": 0.947}, "area_of_both_spins_per_A2": 38.6, "mean_speed_1e5_m_s": 12.5, "states_per_eV_and_atom": 0.342}, "HSE06": {"rho_lambda_1e-16_ohm_m2": 7.8, "ballistic_conductance_1e15_S_m2": {"(001)": 0.969, "(110)": 0.93, "(111)": 0.983, "mean over all planes": 0.961}, "area_of_both_spins_per_A2": 39.2, "mean_speed_1e5_m_s": 13.1, "states_per_eV_and_atom": 0.329}}, "mean_rho_lambda": {"range_across_methods_as_percent_of_their_mean": 3.0, "over_copper's_in_the_same_functional": {"r²SCAN": 1.2, "PBEsol": 1.2, "RPBE": 1.16, "r²SCAN with spin–orbit coupling": 1.2, "LAK": 1.19, "TASK": 1.2, "HSE06": 1.19}}, "sheets_in_r²SCAN_at_0_K_with_at_least_1_percent_of_the_area": [{"copies": 1, "form": "open", "percent_of_the_area": 43.0, "mean_speed_1e5_m_s": 12.6}, {"copies": 1, "form": "open", "percent_of_the_area": 42.0, "mean_speed_1e5_m_s": 9.49}, {"copies": 1, "form": "closed, around holes", "percent_of_the_area": 15.0, "mean_speed_1e5_m_s": 15.4}], "percent_of_the_projected_states_within_0.1_eV_of_the_Fermi_level_in_r²SCAN": {"Pd s": 2, "Pd p": 4, "Pd d": 15, "Al s": 9, "Al p": 69, "Al d": 1}, "notes_on_the_results": {"doubts": ["In HSE06 the program warned of a possible lower state, with a gap or unpaired spins, though true metals can get that warning too. A search of the primitive cell found none."]}, "run_times": ["r²SCAN relaxation of the crystal, with a search for lower electronic states, in the DFT code (3 atoms): 28 s on 32 vCPUs (AMD EPYC 9755).", "PBEsol relaxation of the crystal, with a search for lower electronic states, in the DFT code (3 atoms): 26 s on 32 vCPUs (Intel Xeon).", "RPBE relaxation of the crystal, with a search for lower electronic states, in the DFT code (3 atoms): 14 s on 32 vCPUs (AMD EPYC).", "r²SCAN Fermi surface, in the DFT code (3 atoms): 17 s on 16 vCPUs (Intel Xeon).", "PBEsol Fermi surface, in the DFT code (3 atoms): 5 s on 16 vCPUs (AMD EPYC).", "RPBE Fermi surface, in the DFT code (3 atoms): 10 s on 16 vCPUs (Intel Xeon).", "r²SCAN with spin–orbit coupling Fermi surface, in the DFT code (3 atoms): 11 s on 16 vCPUs (AMD EPYC 9755).", "LAK Fermi surface, in the DFT code (3 atoms): 7 s on 16 vCPUs (Intel Xeon 6975P-C).", "TASK Fermi surface, in the DFT code (3 atoms): 8 s on 16 vCPUs (Intel Xeon).", "HSE06 Fermi surface, in the DFT code (3 atoms): 18 s on 16 vCPUs (Intel Xeon Platinum 8488C).", "HSE06 Fermi surface after a search for lower electronic states, in the DFT code (3 atoms): 96 s on 16 vCPUs (Intel Xeon)."]}